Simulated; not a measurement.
{"formula": "Y3Al4Si6", "space_group": "P-3m1", "property": "plasma frequency and Fermi velocity", "method": {"name": "r²SCAN", "program": "The DFT code and BoltzTraP2 26.3.1", "known_error": "In our tests on 28 metals, its plasma frequencies missed the measured ones by 13% in the median and were mostly too high, most of all in the magnets Fe and FeSn, at 1.7 and 2.6 times the measured."}, "notes": ["BoltzTraP2 interpolated the bands from 720 irreducible k-points. The sums over the Fermi surface are at 300 K, without spin–orbit coupling. The plasma frequency is Drude's, unscreened. All electrons are taken to have one mean free path λ, which isn't calculated. Correlations that make electrons heavier are left out."], "values": {"plasma_frequency_eV": 3.9, "rms_fermi_velocity_1e5_m_per_s": 6.36, "resistivity_times_mean_free_path_1e-16_ohm_m2": 23.1, "lowest_plasma_frequency_eV": 1.47, "highest_plasma_frequency_eV": 4.66, "resistivity_times_mean_free_path_along_best_axis_1e-16_ohm_m2": 16.7, "resistivity_times_mean_free_path_along_worst_axis_1e-16_ohm_m2": 97.6}, "structure": {"cell": {"a": 4.137, "c": 17.345}, "sites": [["Y", "1a", 0, 0, 0], ["Y", "2c", 0, 0, 0.391], ["Al", "2d", "1/3", "2/3", 0.1393], ["Al", "2d", "1/3", "2/3", 0.7533], ["Si", "2d", "1/3", "2/3", 0.285], ["Si", "2d", "1/3", "2/3", 0.5039], ["Si", "2d", "1/3", "2/3", 0.8998]], "relaxed_in": "r²SCAN", "starting_structure": "a guess, made by putting other elements into another crystal's structure, and relaxing or resizing it with learned potentials"}, "ground_state": {"method": "r²SCAN", "program": "dft", "energy_above_hull_meV_per_atom": 8, "magnetic_order": "none"}, "notes_on_the_results": {"notes": ["The plasma frequency is 4.66 eV in the ab plane and 1.47 along c, with a root mean square of 3.90. On their own k-mesh, these sums have 0.28 states per eV and atom at the Fermi level.", "The resistivity times λ is 16.7 × 10⁻¹⁶ Ω m² in the ab plane and 97.6 along c, with a harmonic mean of 23.1."]}, "run_times": {"this_property": ["r²SCAN single point with band energies, 7 runs (13 atoms, 225 k-points): from 7 s (bands at 42 k-points) to 23 s (bands at 720 k-points) on 16 vCPUs (AMD EPYC), summing to 1.8 min.", "BoltzTraP2, band interpolation and Boltzmann transport, 4 runs (13 atoms, 6 bands): from 6 s (288 irreducible k-points) to 10 s (720 irreducible k-points) on 4 vCPUs (AMD EPYC), summing to 30 s.", "Together these used 30 vCPU-minutes."]}}